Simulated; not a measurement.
{"material": "Fm-3m Al(100) on Pnma Sb₂S₃(100)", "family": "metals on semiconductors and insulators", "design": {"substrate": "Sb2S3", "film": "Al", "fit": 1}, "method": "One abrupt interface between two stoichiometric slabs in vacuum, at 0 K, with the film strained to the substrate. Indices are on the axes of each space group's standard setting. Each crystal was relaxed beforehand in r²SCAN+rVV10 in VASP. The learned potential PET-MAD ranked its faces and endings, and with D3 chose the arrangement, and but for magnetic metals and some other magnets set the film's thinning and inner displacements and each slab's far face, which DFT holds as they are. r²SCAN+rVV10 in our DFT code (PAW, 480 eV, dipole correction) relaxed up to 6 Å on each side of the interface, and the same atoms of each slab alone, for up to three pairs of endings. The values are those of the pair with the highest work of separation less the cost of its two cuts, which is the potential's less what the bare slabs gain in DFT. Band edges are those of the unstrained bulk crystals in HSE06, plus any spin–orbit shift from r²SCAN in VASP, lined up by the atoms' potentials in each slab's middle, and followed to the interface along any field there.", "check_against_measurements": {"summary": "The barriers were compared with published measurements on 249 pairs, whatever face was measured and with a pair's two barriers related by its measured gap, and were 0.45 eV off for electrons and 0.53 for holes (root mean square), with the largest misses on wide gaps. Their differences between two substrates under one metal beat predicting none, though for electrons only narrowly without the gaps of over 5 eV, but those between two metals on one substrate didn't: they were 0.44 eV off against 0.38, though 70% of those measured at 0.2 eV or more had the right sign. The works were compared with those of 62 pairs, mostly from liquid drops on ceramics or glass and then raised by 28% (the median by which the solid metals' calculated surface energies exceed their liquids' measured surface tensions), and were 0.76 J/m² too high on average, most of all on nitrides, SiC and diamond, and their differences were worse than predicting none (1.04 against 0.54 J/m²). The dipole is unchecked. Where two metals' barriers were calculated to differ by 0.65 eV or more, the measured difference was typically a third of that, so a ranking of metals is the calculation's, and may not hold in real contacts. The 25 electron barriers that were calculated at 0.6 eV or less, with 1.5 eV or more for holes, were 0.5 eV too low on average. About a fifth of the library was added after this comparison: most of its magnets, ordered alloys and semimetals, every crystal of over 24 atoms, and those with Pr, Nd or a noble gas. Eleven electron barriers with those metals, seven of them Cr's, were then 0.77 eV off, or 0.43 without Cr on BN, which was 2.2 eV too low. Three more were stopped unfinished.", "properties": {"electron barrier": {"bar": "missed, with an error in a change of substrate of 0.63 eV, against a bar of 0.40 and 1.31 for predicting no change", "least_change_taken_as_resolved": "0.65 eV"}, "hole barrier": {"bar": "missed, with an error in a change of substrate of 0.80 eV, against a bar of 0.40 and 1.71 for predicting no change", "least_change_taken_as_resolved": "0.8 eV"}}, "failed": {"a barrier's change between two metals on one substrate": "an error of 0.44 eV, against a bar of 0.40 and 0.38 for predicting no change", "work of separation": "an error in a change of 1.04 J/m², against a bar of 0.45 and 0.54 for predicting no change"}}, "warnings": ["Nothing tests how far the two crystals would react in time, or whether this interface could be grown. Other faces, endings or oxygen contents can give very different values."], "caution": "Some of these results are doubtful; see the notes after them.", "substrate": {"formula": "Sb2S3", "space_group": "Pnma", "lattice_lengths_A": [11.443, 3.839, 11.22], "face": "(100)", "cells_in_the_ending": 1, "outer_planes_before_relaxing": "S, SbS at 0.8 Å, SbS at 1.9 Å, SbS at 2.8 Å", "on_the_relaxed_bare_face": "each element's outermost atom lies at a depth of 0.0 Å for S and 0.7 Å for Sb", "hse06_gap_eV": 1.78, "r2scan_rvv10_gap_without_spin_orbit_coupling_eV": 1.47, "spin_orbit_coupling_included": true, "bare_ionisation_energy_eV": 5.79, "bare_electron_affinity_eV": 4.0}, "film": {"formula": "Al", "space_group": "Fm-3m", "lattice_lengths_A": [3.978, 3.978, 3.978], "face": "(100)", "cells_in_the_ending": 1, "outer_planes_before_relaxing": "Al, Al at 2.0 Å", "note": "The lattice lengths are the unstrained crystal's, and the bare levels the strained film's.", "bare_work_function_eV": 4.35}, "fit": "16 cells of Al(100) on 3 of Sb₂S₃(100), with [01-1] along [001], in 129.2 Å² and 216 atoms; the film is strained by +2.4% and −0.3% in the plane and −1.0% along its normal", "values": {"electron_barrier_eV": 0.45, "hole_barrier_eV": 1.34, "work_of_separation_J_per_m2": 0.94, "shortest_distance_across_A": 2.27, "interface_dipole_eV": -0.09}, "standard_errors": {}, "definitions": {"electron_barrier_eV": "The substrate's conduction edge less the Fermi level.", "hole_barrier_eV": "The Fermi level less the substrate's valence edge.", "work_of_separation_J_per_m2": "The energy to part the interface into two relaxed slabs, with the film still strained.", "shortest_distance_across_A": "The shortest distance between an atom of the substrate and one of the film.", "interface_dipole_eV": "How far joining raises the film's levels against the substrate's, from where a common vacuum level puts them."}, "search": ["the learned potential PET-MAD, with D3's dispersion, relaxed 32 placings, and has a work of separation of 1.00 J/m² for this one", "Sb₂S₃ ends, before relaxing and in one cell of its face, in S, SbS at 0.8 Å, SbS at 1.9 Å, SbS at 2.8 Å"], "other_endings": [], "bonding": "shortest distance across 2.27 Å (Al–S, the film's atom first); contacts within 1.17 times their covalent radii and 0.7 Å of both atoms' shortest: Al–S 12.4 per nm² at 2.27–2.61 Å, Al–Sb 6.2 per nm² at 2.61–2.96 Å", "structure": {"cell_A": [[0.0, 11.22, 0.0], [-11.517, 0.0, 0.0], [0.0, 0.0, 48.0]], "symbols": "S Sb S S Sb Sb S S Sb S S Sb S S Sb Sb S S Sb S S Sb S S Sb Sb S S Sb S S Sb S S Sb Sb S S Sb S S Sb S S Sb Sb S S Sb S S Sb S S Sb Sb S S Sb S S Sb S S Sb Sb S S Sb S S Sb S S Sb Sb S S Sb S S Sb S S Sb Sb S S Sb S S Sb S S Sb Sb S S Sb S S Sb S S Sb Sb S S Sb S S Sb S S Sb Sb S S Sb S Al Al Al Al Al Al Al Al Al Al Al Al Al Al Al Al Al Al Al Al Al Al Al Al Al Al Al Al Al Al Al Al Al Al Al Al Al Al Al Al Al Al Al Al Al Al Al Al Al Al Al Al Al Al Al Al Al Al Al Al Al Al Al Al Al Al Al Al Al Al Al Al Al Al Al Al Al Al Al Al Al Al Al Al Al Al Al Al Al Al Al Al Al Al Al Al", "substrate_atoms": 120, "positions_from_the_learned_potential_A": [[-6.73, 2.08, 7.05], [-4.81, 0.43, 7.74], [-4.81, 4.95, 7.79], [-6.72, 9.77, 8.87], [-6.73, 3.83, 8.98], [-4.8, 7.6, 9.73], [-4.8, 1.31, 10.01], [-6.72, 6.25, 10.76], [-6.73, 10.8, 11.1], [-4.8, 9.02, 11.78], [-6.72, 3.47, 12.78], [-4.8, 5.22, 13.43], [-4.8, 0.68, 13.7], [-6.72, 6.98, 14.55], [-6.72, 1.95, 14.8], [-4.8, 9.27, 15.45], [-4.8, 4.24, 15.7], [-6.72, 10.54, 16.55], [-6.72, 6.0, 16.82], [-4.8, 7.75, 17.47], [-6.72, 2.14, 18.5], [-4.8, 0.39, 19.15], [-4.8, 4.93, 19.42], [-6.72, 9.85, 20.27], [-6.72, 3.66, 20.52], [-4.8, 7.56, 21.17], [-4.8, 1.37, 21.42], [-6.72, 6.29, 22.27], [-6.72, 10.83, 22.54], [-4.8, 9.08, 23.19], [-6.71, 3.16, 24.1], [-4.9, 4.85, 24.5], [-4.7, 0.41, 25.47], [-6.9, 7.24, 26.11], [-6.71, 2.14, 26.33], [-4.47, 9.83, 27.16], [-4.84, 4.19, 26.95], [-6.99, 0.02, 28.98], [-6.63, 5.74, 27.94], [-5.44, 8.2, 29.63], [-2.89, 2.08, 7.05], [-0.97, 0.43, 7.74], [-0.97, 4.95, 7.79], [-2.88, 9.77, 8.87], [-2.89, 3.83, 8.98], [-0.96, 7.6, 9.73], [-0.96, 1.31, 10.01], [-2.88, 6.25, 10.76], [-2.89, 10.8, 11.1], [-0.97, 9.02, 11.78], [-2.88, 3.47, 12.78], [-0.96, 5.22, 13.43], [-0.96, 0.68, 13.7], [-2.88, 6.98, 14.55], [-2.88, 1.95, 14.8], [-0.96, 9.27, 15.45], [-0.96, 4.24, 15.7], [-2.88, 10.54, 16.55], [-2.88, 6.0, 16.82], [-0.96, 7.75, 17.47], [-2.88, 2.14, 18.5], [-0.96, 0.39, 19.15], [-0.96, 4.93, 19.42], [-2.88, 9.85, 20.27], [-2.88, 3.66, 20.52], [-0.96, 7.56, 21.17], [-0.96, 1.37, 21.42], [-2.88, 6.29, 22.27], [-2.88, 10.83, 22.54], [-0.96, 9.08, 23.19], [-3.04, 3.26, 24.09], [-0.9, 5.59, 24.93], [-0.91, 0.76, 25.33], [-2.77, 6.89, 26.12], [-2.78, 2.11, 26.26], [-1.71, 9.0, 26.61], [-1.07, 4.05, 26.91], [-3.44, 11.1, 29.25], [-3.04, 5.36, 29.16], [-1.03, 8.56, 29.15], [-10.57, 2.08, 7.05], [-8.65, 0.43, 7.74], [-8.65, 4.95, 7.79], [-10.56, 9.77, 8.87], [-10.56, 3.83, 8.98], [-8.64, 7.6, 9.73], [-8.64, 1.31, 10.01], [-10.56, 6.25, 10.76], [-10.57, 10.8, 11.1], [-8.64, 9.02, 11.78], [-10.56, 3.47, 12.78], [-8.64, 5.22, 13.43], [-8.64, 0.68, 13.7], [-10.56, 6.98, 14.55], [-10.56, 1.95, 14.8], [-8.64, 9.27, 15.45], [-8.64, 4.24, 15.7], [-10.56, 10.54, 16.55], [-10.56, 6.0, 16.82], [-8.64, 7.75, 17.47], [-10.56, 2.14, 18.5], [-8.64, 0.39, 19.15], [-8.64, 4.93, 19.42], [-10.56, 9.85, 20.27], [-10.56, 3.66, 20.52], [-8.64, 7.56, 21.17], [-8.64, 1.37, 21.42], [-10.56, 6.29, 22.27], [-10.56, 10.83, 22.54], [-8.64, 9.08, 23.19], [-10.41, 3.54, 24.23], [-8.81, 5.57, 24.94], [-8.61, 0.57, 25.55], [-10.6, 6.9, 26.01], [-10.75, 2.33, 26.31], [-8.75, 10.18, 27.45], [-8.45, 4.2, 27.11], [-10.49, 0.02, 29.06], [-10.93, 5.31, 29.17], [-8.71, 8.22, 29.62], [-2.79, 2.78, 40.95], [-4.23, 1.37, 38.94], [-2.79, 2.78, 36.94], [-4.23, 1.37, 34.94], [-2.81, 2.78, 33.01], [-4.3, 1.39, 30.95], [-2.79, 5.58, 40.95], [-4.23, 4.18, 38.94], [-2.79, 5.58, 36.94], [-4.24, 4.19, 34.98], [-2.73, 5.53, 33.01], [-4.34, 4.04, 31.1], [-2.79, 8.39, 40.95], [-4.23, 6.98, 38.94], [-2.79, 8.39, 36.94], [-4.2, 7.0, 34.96], [-2.74, 8.41, 32.85], [-4.17, 6.9, 31.14], [-2.79, 11.19, 40.95], [-4.23, 9.79, 38.94], [-2.79, 11.19, 36.94], [-4.22, 9.8, 34.91], [-2.81, 0.03, 32.96], [-4.29, 9.76, 31.07], [-11.43, 2.78, 40.95], [-1.35, 1.37, 38.94], [-11.43, 2.78, 36.94], [-1.35, 1.37, 34.96], [-11.4, 2.77, 33.03], [-1.33, 1.48, 31.07], [-11.43, 5.58, 40.95], [-1.35, 4.18, 38.94], [-11.43, 5.58, 36.94], [-1.35, 4.16, 34.98], [-11.47, 5.53, 33.01], [-1.27, 4.12, 30.95], [-11.43, 8.39, 40.95], [-1.35, 6.98, 38.94], [-11.43, 8.39, 36.94], [-1.34, 7.01, 34.94], [-11.47, 8.42, 32.83], [-1.32, 6.91, 30.81], [-11.43, 11.19, 40.95], [-1.35, 9.79, 38.94], [-11.43, 11.19, 36.94], [-1.35, 9.8, 34.91], [-11.44, 11.2, 32.9], [-1.53, 10.05, 30.79], [-8.55, 2.78, 40.95], [-9.99, 1.37, 38.94], [-8.55, 2.78, 36.94], [-9.99, 1.35, 34.93], [-8.48, 2.75, 33.08], [-9.96, 1.38, 30.93], [-8.55, 5.58, 40.95], [-9.99, 4.18, 38.94], [-8.55, 5.58, 36.94], [-9.98, 4.19, 34.98], [-8.54, 5.58, 33.03], [-9.8, 4.01, 31.15], [-8.55, 8.39, 40.95], [-9.99, 6.98, 38.94], [-8.55, 8.39, 36.94], [-10.01, 7.0, 34.95], [-8.53, 8.39, 33.02], [-9.99, 6.91, 31.16], [-8.55, 11.19, 40.95], [-9.99, 9.79, 38.94], [-8.55, 11.19, 36.94], [-10.01, 9.8, 34.9], [-8.55, 11.17, 32.8], [-10.05, 9.78, 30.93], [-5.67, 2.78, 40.95], [-7.11, 1.37, 38.94], [-5.67, 2.78, 36.94], [-7.11, 1.34, 34.98], [-5.72, 2.78, 33.07], [-7.14, 1.55, 30.86], [-5.67, 5.58, 40.95], [-7.11, 4.18, 38.94], [-5.67, 5.58, 36.94], [-7.1, 4.18, 35.01], [-5.64, 5.59, 33.02], [-7.07, 4.24, 31.02], [-5.67, 8.39, 40.95], [-7.11, 6.98, 38.94], [-5.67, 8.39, 36.94], [-7.11, 6.98, 34.98], [-5.71, 8.39, 33.04], [-7.09, 6.96, 31.07], [-5.67, 11.19, 40.95], [-7.11, 9.79, 38.94], [-5.67, 11.19, 36.94], [-7.12, 9.81, 34.94], [-5.72, 11.21, 32.85], [-7.12, 9.76, 30.86]], "relaxed_positions_A": [[-6.73, 2.08, 7.05], [-4.81, 0.43, 7.74], [-4.81, 4.95, 7.79], [-6.72, 9.77, 8.87], [-6.73, 3.83, 8.98], [-4.8, 7.6, 9.73], [-4.8, 1.31, 10.01], [-6.72, 6.25, 10.76], [-6.73, 10.8, 11.1], [-4.8, 9.02, 11.78], [-6.72, 3.47, 12.78], [-4.8, 5.22, 13.43], [-4.8, 0.68, 13.7], [-6.72, 6.98, 14.55], [-6.72, 1.95, 14.8], [-4.8, 9.27, 15.45], [-4.8, 4.24, 15.7], [-6.72, 10.54, 16.55], [-6.72, 6.0, 16.82], [-4.8, 7.75, 17.47], [-6.72, 2.14, 18.5], [-4.8, 0.39, 19.15], [-4.8, 4.93, 19.42], [-6.72, 9.85, 20.27], [-6.72, 3.66, 20.52], [-4.8, 7.56, 21.17], [-4.8, 1.37, 21.42], [-6.72, 6.29, 22.27], [-6.72, 10.83, 22.54], [-4.8, 9.08, 23.19], [-6.73, 3.14, 24.1], [-4.92, 4.84, 24.51], [-4.72, 0.41, 25.43], [-6.87, 7.2, 25.97], [-6.73, 2.11, 26.33], [-4.51, 9.82, 27.12], [-4.85, 4.2, 26.92], [-6.99, -0.01, 29.0], [-6.64, 5.79, 27.86], [-5.42, 8.19, 29.65], [-2.89, 2.08, 7.05], [-0.97, 0.43, 7.74], [-0.97, 4.95, 7.79], [-2.88, 9.77, 8.87], [-2.89, 3.83, 8.98], [-0.96, 7.6, 9.73], [-0.96, 1.31, 10.01], [-2.88, 6.25, 10.76], [-2.89, 10.8, 11.1], [-0.97, 9.02, 11.78], [-2.88, 3.47, 12.78], [-0.96, 5.22, 13.43], [-0.96, 0.68, 13.7], [-2.88, 6.98, 14.55], [-2.88, 1.95, 14.8], [-0.96, 9.27, 15.45], [-0.96, 4.24, 15.7], [-2.88, 10.54, 16.55], [-2.88, 6.0, 16.82], [-0.96, 7.75, 17.47], [-2.88, 2.14, 18.5], [-0.96, 0.39, 19.15], [-0.96, 4.93, 19.42], [-2.88, 9.85, 20.27], [-2.88, 3.66, 20.52], [-0.96, 7.56, 21.17], [-0.96, 1.37, 21.42], [-2.88, 6.29, 22.27], [-2.88, 10.83, 22.54], [-0.96, 9.08, 23.19], [-3.03, 3.27, 24.08], [-0.91, 5.58, 24.93], [-0.93, 0.71, 25.32], [-2.76, 6.92, 26.09], [-2.78, 2.1, 26.24], [-1.71, 9.02, 26.64], [-1.06, 4.02, 26.9], [-3.46, 11.09, 29.22], [-3.04, 5.41, 29.2], [-1.03, 8.56, 29.21], [-10.57, 2.08, 7.05], [-8.65, 0.43, 7.74], [-8.65, 4.95, 7.79], [-10.56, 9.77, 8.87], [-10.56, 3.83, 8.98], [-8.64, 7.6, 9.73], [-8.64, 1.31, 10.01], [-10.56, 6.25, 10.76], [-10.57, 10.8, 11.1], [-8.64, 9.02, 11.78], [-10.56, 3.47, 12.78], [-8.64, 5.22, 13.43], [-8.64, 0.68, 13.7], [-10.56, 6.98, 14.55], [-10.56, 1.95, 14.8], [-8.64, 9.27, 15.45], [-8.64, 4.24, 15.7], [-10.56, 10.54, 16.55], [-10.56, 6.0, 16.82], [-8.64, 7.75, 17.47], [-10.56, 2.14, 18.5], [-8.64, 0.39, 19.15], [-8.64, 4.93, 19.42], [-10.56, 9.85, 20.27], [-10.56, 3.66, 20.52], [-8.64, 7.56, 21.17], [-8.64, 1.37, 21.42], [-10.56, 6.29, 22.27], [-10.56, 10.83, 22.54], [-8.64, 9.08, 23.19], [-10.4, 3.5, 24.21], [-8.82, 5.55, 24.91], [-8.6, 0.54, 25.51], [-10.6, 6.9, 25.98], [-10.74, 2.3, 26.28], [-8.78, 10.13, 27.4], [-8.47, 4.21, 27.08], [-10.48, -0.02, 29.05], [-10.95, 5.39, 29.19], [-8.67, 8.18, 29.62], [-2.79, 2.78, 41.05], [-4.23, 1.38, 39.04], [-2.79, 2.78, 37.04], [-4.23, 1.38, 35.03], [-2.81, 2.78, 33.02], [-4.29, 1.4, 30.93], [-2.79, 5.58, 41.05], [-4.23, 4.18, 39.04], [-2.79, 5.59, 37.04], [-4.23, 4.18, 35.07], [-2.73, 5.53, 33.03], [-4.32, 4.05, 31.1], [-2.79, 8.39, 41.05], [-4.23, 6.99, 39.04], [-2.79, 8.39, 37.04], [-4.21, 6.99, 35.05], [-2.75, 8.4, 32.88], [-4.19, 6.9, 31.17], [-2.79, 11.19, 41.05], [-4.23, 9.79, 39.04], [-2.79, 11.2, 37.04], [-4.22, 9.81, 34.99], [-2.83, 0.04, 32.98], [-4.27, 9.78, 31.05], [-11.43, 2.78, 41.05], [-1.35, 1.38, 39.04], [-11.43, 2.78, 37.04], [-1.35, 1.37, 35.05], [-11.38, 2.77, 33.03], [-1.34, 1.48, 31.07], [-11.43, 5.58, 41.05], [-1.35, 4.18, 39.04], [-11.43, 5.59, 37.04], [-1.35, 4.16, 35.06], [-11.46, 5.54, 33.04], [-1.27, 4.15, 30.97], [-11.43, 8.39, 41.05], [-1.35, 6.99, 39.04], [-11.43, 8.39, 37.04], [-1.34, 6.99, 35.03], [-11.46, 8.4, 32.87], [-1.32, 6.93, 30.88], [-11.43, 11.19, 41.05], [-1.35, 9.79, 39.04], [-11.43, 11.2, 37.04], [-1.35, 9.81, 34.98], [-11.42, 11.22, 32.92], [-1.47, 10.0, 30.92], [-8.55, 2.78, 41.05], [-9.99, 1.38, 39.04], [-8.55, 2.78, 37.04], [-9.98, 1.37, 35.01], [-8.49, 2.76, 33.07], [-9.98, 1.41, 30.91], [-8.55, 5.58, 41.05], [-9.99, 4.18, 39.04], [-8.55, 5.59, 37.04], [-9.97, 4.18, 35.07], [-8.54, 5.57, 33.07], [-9.82, 4.04, 31.12], [-8.55, 8.39, 41.05], [-9.99, 6.99, 39.04], [-8.55, 8.39, 37.04], [-10.0, 7.0, 35.05], [-8.53, 8.41, 33.06], [-9.97, 6.9, 31.19], [-8.55, 11.19, 41.05], [-9.99, 9.79, 39.04], [-8.55, 11.2, 37.04], [-10.0, 9.81, 34.97], [-8.55, 11.2, 32.8], [-10.06, 9.76, 30.91], [-5.67, 2.78, 41.05], [-7.11, 1.38, 39.04], [-5.67, 2.78, 37.04], [-7.1, 1.36, 35.04], [-5.71, 2.77, 33.07], [-7.13, 1.54, 30.87], [-5.67, 5.58, 41.05], [-7.11, 4.18, 39.04], [-5.67, 5.59, 37.04], [-7.1, 4.15, 35.08], [-5.64, 5.58, 33.06], [-7.08, 4.26, 31.03], [-5.67, 8.39, 41.05], [-7.11, 6.99, 39.04], [-5.67, 8.39, 37.04], [-7.11, 6.98, 35.06], [-5.7, 8.4, 33.07], [-7.09, 6.99, 31.13], [-5.67, 11.19, 41.05], [-7.11, 9.79, 39.04], [-5.67, 11.2, 37.04], [-7.11, 9.81, 35.01], [-5.72, 11.22, 32.84], [-7.13, 9.76, 30.86]], "largest_force_eV_per_A": 0.024}, "notes_on_the_results": {"known_limit": "Against measurements of liquid metals on crystals with a gap, this method's works of separation did worse than predicting no change. They are those of ideal, clean faces, and can be many times the measured ones, above all on diamond, SiC and nitrides. ", "warnings": ["The joined cell has rearranged, moving an atom of S in Sb₂S₃ by 1.5 Å, and another search could end elsewhere.", "The crystals have begun to react or mix, and the values include that. These atoms have lost at least half of their shortest bonds to their own crystal, and are bonded to the other: 5 S of Sb₂S₃ (from Sb to Al) and 2 Sb of Sb₂S₃ (from S to Al)."]}, "run_times": ["structure search with the learned potential PET-MAD and D3 (216 atoms): 718 s on 16 vCPUs (AMD EPYC).", "r²SCAN+rVV10 potentials and edges of a bulk crystal in our DFT code (20 atoms): 6 s on 16 vCPUs (AMD EPYC).", "HSE06 band edges of a bulk crystal in our DFT code (20 atoms): 18 s on 16 vCPUs (AMD EPYC).", "r²SCAN+rVV10 relaxation of a slab in our DFT code, 3 runs (96 to 216 atoms): 90 to 614 s each on 16 vCPUs (AMD EPYC, Intel Xeon).", "r²SCAN+rVV10 single point of a slab in our DFT code (216 atoms): 296 s on 60 vCPUs (AMD EPYC).", "r²SCAN+rVV10 single point of a slab in our DFT code, 2 runs (96 to 120 atoms): 86 to 203 s each on 16 vCPUs (AMD EPYC, Intel Xeon)."]}